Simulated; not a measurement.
{"material": "Pnma AgTe(100) on Pa-3 ZnSe₂(100)", "family": "junctions of semiconductors and insulators", "design": {"substrate": "ZnSe2", "film": "AgTe", "fit": 1}, "method": "Our DFT code. r²SCAN+rVV10 with PAW at 480 eV and a dipole correction, on two stoichiometric slabs that meet at one interface, in vacuum. A metal's slab is about 12 Å thick, and another's about 18 to 22 Å, or less in the densest crystals. The learned potential PET-MAD, with D3, thins the strained film, relaxes each slab's far face, and searches the placings of a few stored endings. It moves a magnetic metal, and some other magnets, only as a whole, and those thin as a usual metal does. For up to three pairs of endings, DFT then relaxes up to 6 Å on each side of the interface, with the rest of the film rigid, and the same atoms of each slab alone. The values are those of the pair with the highest work of separation less the cost of its two cuts, which is the potential's less what the bare slabs gain in DFT. Band edges are the unstrained bulk crystals' in HSE06, plus spin–orbit shifts from r²SCAN in VASP where an element is as heavy as Cu (in a magnet, only with Se, Br, Te or I). They are lined up by the atoms' potentials in each slab's middle, and followed to the interface along any field there. Where a metal's carriers enter r²SCAN's own bands, they are read just behind the relaxed atoms. The crystals were relaxed once beforehand in VASP's r²SCAN+rVV10, and PET-MAD ranked their faces.", "check_against_measurements": {"summary": "The valence offsets were compared with published measurements on 103 pairs, whatever face was measured, and the conduction offsets on 40, many of them derived from measured gaps. They were 0.91 and 0.93 eV off (root mean square). Half of the valence offsets were within 0.38 eV, but 19 missed by over 1 eV, and the worst by 3.9 eV. Sorted afterwards, those with a face that is said to be made neutral by a partly filled plane, or with a warning of a field, did no better than predicting no change, and those with a gap of over 6 eV were about 1.2 eV off. The work and the dipole are unchecked. About a fifth of the library was added after this comparison: most of its magnets, ordered alloys and semimetals, every crystal of over 24 atoms, and those with Pr, Nd or a noble gas.", "properties": {"valence offset": {"bar": "missed, with a mean error in a change of 0.92 eV, against a bar of 0.35 and 1.76 for predicting no change", "least_change_taken_as_resolved": "0.95 eV"}, "conduction offset": {"bar": "missed, with a mean error in a change of 0.70 eV, against a bar of 0.35 and 1.42 for predicting no change", "least_change_taken_as_resolved": "0.95 eV"}}}, "no_result": "The band edges of bulk AgTe couldn't be calculated, so no DFT was run on the interface. The electrons did not reach self-consistency.", "run_times": ["structure search with the learned potential PET-MAD and D3 (192 atoms): 281 s on 16 vCPUs (AMD EPYC).", "r²SCAN+rVV10 potentials and edges of a bulk crystal in our DFT code, 2 runs (12 to 32 atoms): 4 to 20 s each on 16 vCPUs (AMD EPYC).", "HSE06 band edges of a bulk crystal in our DFT code (12 atoms): 35 s on 16 vCPUs (Intel Xeon).", "HSE06 band edges of a bulk crystal in our DFT code (32 atoms): 47 s on 60 vCPUs (Intel Xeon)."]}